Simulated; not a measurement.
{"series": "Adsorption of Sn(NMe2)4 on H-ended (100) faces", "what_changes": "the semiconductor", "about": "These values are gathered from the members' own records, and the series may have further members that aren't given here. A pair of members is compared in the methods that have both. The methods disagree on it if two put it in opposite orders, each by more than any stated margin, and it's otherwise too close to tell if one is within that margin. Signs are counted likewise. A percentage is null where the mean size is within the margin. Agreement between methods doesn't show that they're right.", "quantities": [{"quantity": "adsorption energy, in eV", "methods_and_checks": ["Plane-wave PAW DFT, with one adsorbate in a periodic slab's cell. A learned potential proposed the poses, r²SCAN+rVV10 relaxed the best, and the other functionals took its lowest structure, which they relaxed again on metals and left as it was elsewhere, so another form may be lower in them. Each value is for the lowest structure found in which the adsorbate stays whole, counted from the clean slab and the free adsorbate, and is negative for binding. A member that reacted in every start, or in effect in its lowest structure, is missing. Reactions weren't searched for and no barrier was calculated, so a member with no remark on a lower product may be only metastable too. Members can also differ in their cell, as each one's coverage shows, and unlike surfaces in their slab's thickness and in how fully they're ended."], "members": [{"member": "Si(100)-(2×1), with one H on each dimer atom", "note": "0.8 per nm²; no bond to the surface; the search also met a lower product of a reaction, at -1.19 eV in r²SCAN+rVV10; its class is unchecked against measurements", "r²SCAN+rVV10": -0.64, "rev-vdW-DF2": -0.6, "RPBE-D3": -0.57, "HSE06-D3": -0.8, "ωB97M-V": -0.8}, {"member": "Si₀.₅Ge₀.₅(100)-(2×1), with one H on each dimer atom", "note": "0.8 per nm²; no bond to the surface; the search also met a lower product of a reaction, at -1.42 eV in r²SCAN+rVV10; its class is unchecked against measurements", "r²SCAN+rVV10": -0.68, "rev-vdW-DF2": -0.61, "RPBE-D3": -0.61, "HSE06-D3": -0.84, "ωB97M-V": -0.82}, {"member": "Ge(100)-(2×1), with one H on each dimer atom", "note": "0.8 per nm²; no bond to the surface; the search also met a lower product of a reaction, at -1.56 eV in r²SCAN+rVV10; its class is unchecked against measurements", "r²SCAN+rVV10": -0.72, "rev-vdW-DF2": -0.61, "RPBE-D3": -0.63, "HSE06-D3": -0.88, "ωB97M-V": -0.85}], "agreement": {"margin": 0.05, "all methods": {"on_each_member's_sign": {"agree": 3, "disagree": 0}, "on_each_pair's_order": {"agree": 0, "disagree": 0, "too_close_to_tell": 3}}, "rev-vdW-DF2 against r²SCAN+rVV10": {"on_each_member's_sign": {"agree": 3, "disagree": 0}, "on_each_pair's_order": {"agree": 0, "disagree": 0, "too_close_to_tell": 3}, "mean_difference": 0.0733, "mean_absolute_difference_as_percent_of_the_mean_size": 10.8, "mean_absolute_difference_in_changes_between_members_as_percent_of_their_mean_size": 87.5}, "RPBE-D3 against r²SCAN+rVV10": {"on_each_member's_sign": {"agree": 3, "disagree": 0}, "on_each_pair's_order": {"agree": 1, "disagree": 0, "too_close_to_tell": 2}, "mean_difference": 0.0767, "mean_absolute_difference_as_percent_of_the_mean_size": 11.3, "mean_absolute_difference_in_changes_between_members_as_percent_of_their_mean_size": 25.0}, "HSE06-D3 against r²SCAN+rVV10": {"on_each_member's_sign": {"agree": 3, "disagree": 0}, "on_each_pair's_order": {"agree": 1, "disagree": 0, "too_close_to_tell": 2}, "mean_difference": -0.16, "mean_absolute_difference_as_percent_of_the_mean_size": 23.5, "mean_absolute_difference_in_changes_between_members_as_percent_of_their_mean_size": 0.0}, "ωB97M-V against r²SCAN+rVV10": {"on_each_member's_sign": {"agree": 3, "disagree": 0}, "on_each_pair's_order": {"agree": 0, "disagree": 0, "too_close_to_tell": 3}, "mean_difference": -0.143, "mean_absolute_difference_as_percent_of_the_mean_size": 21.1, "mean_absolute_difference_in_changes_between_members_as_percent_of_their_mean_size": 37.5}}}]}